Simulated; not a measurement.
{"formula": "CaVO2(PO4)", "space_group": "P2_1/c", "property": "effective masses", "method": {"name": "r²SCAN without spin–orbit coupling or phonons, as the bare bands' conductivity masses, averaged over each edge's carriers at 300 K", "program": "The DFT code and BoltzTraP2 26.3.1"}, "notes": ["A carrier's mass is the harmonic mean over directions.", "The distance to the next band is the least at one k-point, among the states within 0.1 eV of the edge.", "A density-of-states mass gives the effective density of states at 300 K, and can lie under the conductivity mass where a band isn't parabolic.", "Coordinates of k are in the reciprocal axes of the conventional cell.", "The remaining notes are on the crystal's structure and ground state.", "In our tests on thirteen oxides of pentavalent V, the gap in r²SCAN was from 13% narrower than the measured one to 30% wider, and more often wider."], "caution": "Some of these results are doubtful; see the notes after them.", "values": {"electron_mass_mₑ": 19, "electron_masses_by_direction_mₑ": {"at 16° from [10−1]": 16, "along b": 16, "at 9° from [101]": 31}, "electron_density_of_states_mass_mₑ": 13, "effective_density_of_conduction_states_at_300_K_per_cm3": 1.2e+21, "conduction_bottom_at": "zone-boundary point k = (0.5, 0, 0)", "distance_to_the_next_conduction_band_eV": 0.0, "hole_mass_mₑ": 4.6, "hole_masses_by_direction_mₑ": {"at 2° from [10−1]": 2.7, "at 22° from [101]": 6.0, "along b": 9.6}, "hole_density_of_states_mass_mₑ": 4.8, "effective_density_of_valence_states_at_300_K_per_cm3": 2.6e+20, "valence_top_at": "Γ", "distance_to_the_next_valence_band_eV": 0.0}, "structure": {"cell": {"a": 5.366, "b": 9.492, "c": 8.367, "beta": 94.83}, "sites": [["Ca", "4e", 0.1161, 0.1888, 0.4443], ["V", "4e", 0.3349, 0.5951, 0.4102], ["P", "4e", 0.3377, 0.5954, 0.7911], ["O", "4e", 0.0673, 0.6494, 0.3258], ["O", "4e", 0.1207, 0.561, 0.8883], ["O", "4e", 0.2475, 0.6559, 0.6221], ["O", "4e", 0.3067, 0.077, 0.9541], ["O", "4e", 0.489, 0.2064, 0.6227], ["O", "4e", 0.4803, 0.0457, 0.2718]], "relaxed_in": "r²SCAN", "starting_structure": "a guess, made by putting other elements into another crystal's structure, and relaxing or resizing it with learned potentials"}, "ground_state": {"method": "r²SCAN", "program": "dft", "energy_above_hull_meV_per_atom": 0, "magnetic_order": "none"}, "notes_on_the_results": {"on_the_method": {"known_error": "We have no test on bands as narrow as its electrons' and holes', whose masses depend strongly on the functional, and whose real carriers often hop as small polarons."}}, "run_times": {"this_property": ["r²SCAN single point with band energies, 5 runs (36 atoms, 24 k-points): from 15 s (bands at 48 k-points) to 51 s (bands at 320 k-points) on 16 vCPUs (AMD EPYC), summing to 2.6 min.", "BoltzTraP2, band interpolation and Boltzmann transport (36 atoms, 12 bands, 291 irreducible k-points): 6 s on 4 vCPUs (Intel Xeon).", "Together these used 42 vCPU-minutes."]}}